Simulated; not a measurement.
{"material": "amorphous Si₆₉La₃₁ oxide", "family": "silicate, aluminate and oxynitride glasses", "design": {"Al": 0, "Mg": 0, "Sr": 0, "La": 31, "Y": 0, "Sc": 0, "Ta": 0, "Ti": 0, "nitrogen": 0}, "nominal_atomic_percent": {"Si": 24.25, "La": 10.9, "O": 64.85}, "method": "One small cell of this glass, which a learned potential quenched from the melt. r²SCAN in the DFT code relaxed the atoms without spin, in a cell whose volume the potential had set, and HSE06 was run on the result. A gap lies between a cell's highest filled and lowest empty levels at Γ, so tail and defect states count. The formation energy is from the elements' crystals and O₂ and N₂ molecules, with no correction. The quench is many orders of magnitude faster than any real melt's, and the glass has no hydrogen or pores, so a deposited film may be denser or lighter. This composition may crystallise or unmix when it is really melted.", "check_against_measurements": "None of these values has been checked against measurements.", "atoms_in_the_cell": {"La": 10, "O": 53, "Si": 19}, "shows_crystalline_order": false, "formation_energy_ev_per_atom": -3.218, "r2scan_gap_ev": 4.658, "hse06_gap_ev": 5.84, "relaxation": {"converged": true, "steps": 6, "energy_change_ev": -0.1, "largest_force_left_ev_per_angstrom": 0.038}, "structure_from_the_learned_potential": {"cubic_cell_side_angstrom": 10.763, "positions_angstrom": {"La": [[7.102, 2.245, 9.613], [9.943, 7.282, 9.903], [2.966, 8.219, 4.146], [8.975, 0.193, 1.984], [8.546, 1.607, 5.479], [10.306, 6.006, 2.876], [6.66, 9.456, 7.708], [3.38, 6.796, 8.281], [0.157, 3.212, 10.664], [7.181, 6.342, 5.145]], "O": [[1.246, 3.728, 3.465], [5.705, 6.7, 7.789], [4.344, 4.545, 0.764], [10.618, 1.963, 4.811], [9.8, 9.719, 10.503], [8.609, 2.876, 7.647], [2.727, 8.106, 10.561], [2.257, 1.342, 3.717], [1.456, 10.134, 7.433], [5.604, 4.75, 5.31], [0.755, 7.689, 8.216], [0.881, 6.481, 0.812], [7.847, 7.547, 8.952], [4.555, 2.362, 4.61], [8.207, 8.51, 6.179], [5.457, 8.355, 4.714], [5.905, 6.042, 2.257], [8.504, 0.147, 8.43], [6.32, 10.155, 2.844], [0.117, 1.52, 2.185], [3.44, 6.844, 1.885], [4.544, 2.789, 9.645], [8.44, 6.512, 1.1], [8.808, 5.351, 6.537], [9.175, 1.514, 10.572], [6.577, 10.729, 5.514], [6.702, 0.695, 0.644], [4.578, 9.795, 0.793], [5.534, 0.882, 8.321], [9.975, 4.824, 9.007], [4.746, 3.063, 7.105], [7.245, 4.099, 1.177], [8.271, 4.802, 3.594], [2.958, 4.246, 5.602], [4.536, 1.242, 2.222], [8.082, 2.185, 3.027], [9.171, 10.287, 4.345], [2.804, 1.536, 7.997], [1.675, 6.163, 4.16], [4.192, 10.517, 4.306], [2.525, 8.003, 6.389], [9.747, 3.954, 1.723], [9.139, 7.635, 3.96], [3.721, 4.736, 3.261], [0.092, 8.72, 5.701], [6.186, 6.189, 10.469], [7.406, 4.825, 8.739], [1.593, 8.547, 2.298], [0.369, 0.946, 9.126], [4.553, 8.895, 8.979], [2.285, 2.946, 0.255], [2.638, 10.571, 9.877], [2.911, 4.886, 9.328]], "Si": [[1.828, 0.393, 8.605], [0.808, 2.099, 3.529], [8.826, 4.484, 7.874], [8.298, 3.675, 2.428], [9.648, 0.275, 9.569], [5.767, 9.913, 4.401], [4.372, 5.51, 2.025], [4.358, 1.975, 8.211], [6.772, 6.334, 8.944], [2.355, 4.705, 4.158], [2.084, 7.508, 1.187], [9.33, 8.827, 5.056], [3.462, 3.811, 10.386], [1.11, 8.614, 6.955], [3.847, 1.261, 3.698], [5.529, 0.124, 1.564], [7.021, 5.76, 1.052], [3.715, 9.406, 10.237], [4.515, 3.644, 5.621]]}}, "structure_relaxed_by_dft": {"cubic_cell_side_angstrom": 10.763, "positions_angstrom": {"La": [[7.086, 2.264, 9.642], [9.953, 7.269, 9.878], [3.007, 8.221, 4.115], [9.007, 0.198, 1.997], [8.533, 1.68, 5.477], [10.305, 6.016, 2.897], [6.684, 9.462, 7.724], [3.385, 6.818, 8.3], [0.168, 3.226, 10.64], [7.196, 6.337, 5.17]], "O": [[1.258, 3.739, 3.414], [5.697, 6.697, 7.782], [4.369, 4.529, 0.749], [10.593, 2.041, 4.788], [9.817, 9.723, 10.522], [8.598, 2.851, 7.68], [2.719, 8.088, 10.558], [2.251, 1.362, 3.762], [1.485, 10.117, 7.437], [5.594, 4.742, 5.34], [0.777, 7.691, 8.204], [0.881, 6.458, 0.812], [7.862, 7.505, 8.927], [4.594, 2.355, 4.596], [8.206, 8.527, 6.199], [5.471, 8.356, 4.726], [5.915, 6.037, 2.244], [8.493, 0.123, 8.465], [6.309, 10.158, 2.865], [0.151, 1.517, 2.172], [3.446, 6.827, 1.87], [4.55, 2.794, 9.638], [8.441, 6.541, 1.081], [8.771, 5.31, 6.542], [9.173, 1.52, 10.578], [6.574, 10.736, 5.541], [6.687, 0.664, 0.647], [4.555, 9.784, 0.819], [5.538, 0.893, 8.331], [9.923, 4.83, 9.027], [4.713, 3.054, 7.099], [7.271, 4.112, 1.144], [8.27, 4.813, 3.58], [2.942, 4.2, 5.557], [4.512, 1.23, 2.224], [8.102, 2.197, 2.987], [9.168, 10.313, 4.357], [2.79, 1.531, 8.029], [1.695, 6.161, 4.14], [4.189, 10.517, 4.322], [2.535, 8.005, 6.353], [9.766, 3.979, 1.711], [9.129, 7.67, 3.963], [3.743, 4.727, 3.246], [0.085, 8.735, 5.705], [6.172, 6.201, 10.457], [7.357, 4.794, 8.732], [1.612, 8.527, 2.295], [0.357, 0.937, 9.113], [4.544, 8.913, 9.001], [2.302, 2.936, 0.263], [2.613, 10.558, 9.902], [2.916, 4.897, 9.335]], "Si": [[1.817, 0.377, 8.621], [0.811, 2.12, 3.516], [8.794, 4.464, 7.89], [8.318, 3.693, 2.408], [9.645, 0.27, 9.593], [5.767, 9.918, 4.427], [4.389, 5.502, 2.003], [4.344, 1.969, 8.217], [6.763, 6.318, 8.932], [2.365, 4.705, 4.122], [2.081, 7.478, 1.182], [9.315, 8.852, 5.067], [3.462, 3.805, 10.381], [1.129, 8.606, 6.935], [3.841, 1.255, 3.706], [5.518, 0.114, 1.582], [7.031, 5.776, 1.031], [3.693, 9.405, 10.26], [4.502, 3.636, 5.607]]}}, "run_times": ["a learned potential's quench at 7 K/ps in LAMMPS, 4 melts to a run, 4 runs (401 atoms): 2,485 to 4,068 s each on 4 vCPUs (AMD EPYC, Intel Xeon).", "a learned potential's quench of 6 small cells in LAMMPS (77 atoms): 223 s on 4 vCPUs (AMD EPYC).", "r²SCAN relaxation, 6 runs (77 to 82 atoms): 29 to 122 s each on 16 vCPUs (AMD EPYC, Intel Xeon).", "r²SCAN single point, 6 runs (77 to 82 atoms): 6 to 24 s each on 16 vCPUs (AMD EPYC, Intel Xeon).", "HSE06 single point, 6 runs (77 to 82 atoms): 16 to 36 s each on 16 vCPUs (AMD EPYC, Intel Xeon)."]}